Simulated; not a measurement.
{"property": "wetting of a surface by a metal: the energies of its first pseudomorphic layers", "metal": "Zr", "substrate": "TiN(111), with a full layer of O in the places of the next N", "series": ["Whole layers on TiN(111), with a full layer of O in the places of the next N, by the metal", "Whole layers of Zr, by the substrate"], "slab": "The slab was cut from the bulk crystal, with 7 atomic layers, of which 4 are Ti. The lowest 3 are held at the bulk's places. A held layer of O covers its back. Its cell has 9 atoms. The full, ordered layer is an idealised ending.", "method": "Plane-wave PAW DFT, with a dipole correction, a 16×16 k-mesh and 0.15 eV of Gaussian smearing, from which the energies are extrapolated to none. r²SCAN+rVV10 (cutoff 570 eV) chose the structures. PBEsol (510 eV), rev-vdW-DF2 (510 eV) and RPBE (510 eV) relaxed those again wherever they give a value, with no wider search. All are on r²SCAN+rVV10's lattice. In the DFT code each final energy had a search for lower electronic states with collinear spins, which doesn't try every magnetic order. There is no spin–orbit, zero-point or thermal term, and no vibrations were calculated. The free atom is in each method's lowest state, which needn't be the real atom's.", "search": "Each layer has one atom in the face's smallest cell. It was relaxed from several symmetric places on each of the lowest stacks so far. Each method then relaxed the best again from a shifted start with no symmetry, while the other places may be saddles. The face's smallest cell allows nothing with a longer period, such as a slightly denser or looser layer, a dislocation, a ripple, or an alloy or antiferromagnetic order within a layer, any of which could lie lower. The clean face is unreconstructed too, which favours wetting where the real one reconstructs.", "definitions": "A layer's energy is the best stack's with it less the best without it, for each atom, over the unstrained bulk metal. If the first is negative, a whole layer is lower than large islands on this bare surface, so the metal wets it in equilibrium. If it's positive, this pseudomorphic layer alone doesn't wet.", "known_errors": "This method missed our own mark against measurements. In r²SCAN+rVV10 the first layer's sign gave the observed growth in 29 of 35 pairs, and wrongly said 'wets' in 1 and 'does not wet' in 5, while guessing that metals alone are wetted gets 29. Most of the latter misses are cobalt's. Real growth needn't be in equilibrium, and no nitride or carbide was among those pairs. On twelve of their own faces, metals' layers, which should be zero, were within 0.04 eV of it (about 1% of their cohesive energies). The smallest cell can hold a layer that isn't stable. ", "layers'_energies_over_the_bulk_metal_eV": {"layer 1": {"r²SCAN+rVV10": 0.41, "PBEsol": 0.47, "rev-vdW-DF2": 0.44, "RPBE": 0.73}, "layer 2": {"r²SCAN+rVV10": -0.12, "PBEsol": -0.21, "rev-vdW-DF2": -0.18, "RPBE": -0.08}, "layer 3": {"r²SCAN+rVV10": 0.2, "PBEsol": 0.08, "rev-vdW-DF2": 0.09, "RPBE": 0.16}}, "agreement_on_the_sign": {"layer 1": "all 4 methods agree", "layer 2": "all 4 methods agree", "layer 3": "all 4 methods agree"}, "first_layer's_change_of_the_surface_energy_J_per_m2": {"r²SCAN+rVV10": 0.85, "PBEsol": 0.98, "rev-vdW-DF2": 0.92, "RPBE": 1.52}, "first_layer's_binding_against_free_atoms_eV": {"r²SCAN+rVV10": 5.55, "PBEsol": 6.32, "rev-vdW-DF2": 5.91, "RPBE": 4.92}, "free_atom's_unpaired_electrons": {"r²SCAN+rVV10": 4.0, "PBEsol": 4.0, "rev-vdW-DF2": 2.0, "RPBE": 2.0}, "bulk_metal_cohesive_energy_eV": {"r²SCAN+rVV10": 5.96, "PBEsol": 6.79, "rev-vdW-DF2": 6.35, "RPBE": 5.66}, "in_r²SCAN+rVV10": {"surface_cell_ang": [[2.587, -1.494], [0.0, 2.987]], "bulk_metal": "hcp, with a = 3.234 Å and c = 5.139 Å", "principal_strains_of_the_layers_percent": {"against its own hcp (0001)": [-7.6, -7.6]}, "clean_slab": {"work_function_eV": 5.64}, "with 1 layer": {"neighbours_beneath_from_the_first_layer_up": ["3 O at 2.34 Å, and straight above N at a depth of 4.01 Å"], "top_layer's_other_places_over_this_one_eV": {"3 O at 2.36 Å, and straight above Ti at a depth of 2.98 Å": 0.05, "1 O at 2.05 Å, and straight above O at a depth of 2.05 Å": 0.08}, "bader_charges_from_the_first_layer_up_e": [0.68], "Hirshfeld_moments_from_the_first_layer_up_muB": [0.89], "top_layer's_d_band_centre_within_-10_to_8_eV_of_the_Fermi_level_eV": 1.44, "work_function_eV": 4.22, "atoms_ang": ["O 0.000 0.000 2.000", "Ti 1.725 0.000 2.950", "N 0.862 1.494 4.170", "Ti 0.000 0.000 5.389", "N 1.724 0.000 6.616", "Ti 0.862 1.494 7.861", "N 0.000 0.000 9.068", "Ti 1.724 0.000 10.183", "O 0.862 1.494 11.506", "Zr 2.586 -1.493 13.082"]}, "with 2 layers": {"neighbours_beneath_from_the_first_layer_up": ["3 O at 2.34 Å, and straight above N at a depth of 4.01 Å", "3 Zr at 3.21 Å, and straight above O at a depth of 4.29 Å"], "Hirshfeld_moments_from_the_first_layer_up_muB": [0.25, 0.71], "top_layer's_d_band_centre_within_-10_to_8_eV_of_the_Fermi_level_eV": 1.64, "work_function_eV": 4.38, "atoms_ang": ["O 0.000 0.000 2.000", "Ti 1.725 0.000 2.950", "N 0.862 1.494 4.170", "Ti 0.000 0.000 5.389", "N 1.725 0.000 6.616", "Ti 0.862 1.494 7.860", "N 0.000 0.000 9.068", "Ti 1.725 0.000 10.188", "O 0.862 1.494 11.495", "Zr 2.587 -1.494 13.076", "Zr 3.449 -2.987 15.785"]}, "with 3 layers": {"neighbours_beneath_from_the_first_layer_up": ["1 O at 2.33 Å and 2 O at 2.36 Å, and straight above N at a depth of 4.01 Å", "2 Zr at 3.14 Å", "2 Zr at 3.15 Å, and straight above Zr at a depth of 5.54 Å"], "bader_charges_from_the_first_layer_up_e": [0.63, 0.06, -0.03], "Hirshfeld_moments_from_the_first_layer_up_muB": [-0.02, -0.01, 0.52], "top_layer's_d_band_centre_within_-10_to_8_eV_of_the_Fermi_level_eV": 1.66, "work_function_eV": 4.45, "atoms_ang": ["O 0.000 0.000 2.000", "Ti 1.725 0.000 2.950", "N 0.862 1.494 4.170", "Ti 0.000 0.000 5.389", "N 1.725 0.000 6.617", "Ti 0.863 1.492 7.859", "N 0.000 0.000 9.069", "Ti 1.724 0.002 10.192", "O 0.864 1.491 11.489", "Zr 2.599 -1.515 13.083", "Zr 3.892 -3.754 15.846", "Zr 5.150 -5.934 18.620"]}}, "run_times": ["r²SCAN+rVV10 relaxation of a clean slab (9 atoms): 68 s on 16 vCPUs (AMD EPYC).", "r²SCAN+rVV10 relaxation of whole layers, with the search for lower states, in the DFT code, 36 runs (10 to 12 atoms): 188 to 4,769 s each on 8 vCPUs (AMD EPYC, Intel Xeon).", "r²SCAN+rVV10 relaxation of whole layers from a shifted start, with no symmetry, in the DFT code, 3 runs (10 to 12 atoms): 151 to 1,421 s each on 8 vCPUs (AMD EPYC, Intel Xeon).", "PBEsol relaxation of a clean slab (9 atoms): 6 s on 16 vCPUs (AMD EPYC).", "PBEsol relaxation of whole layers, with the search for lower states, in the DFT code, 3 runs (10 to 12 atoms): 198 to 278 s each on 8 vCPUs (AMD EPYC).", "PBEsol relaxation of whole layers from a shifted start, with no symmetry, in the DFT code, 3 runs (10 to 12 atoms): 95 to 212 s each on 8 vCPUs (AMD EPYC, Intel Xeon).", "rev-vdW-DF2 relaxation of a clean slab (9 atoms): 8 s on 16 vCPUs (AMD EPYC).", "rev-vdW-DF2 relaxation of whole layers, with the search for lower states, in the DFT code, 3 runs (10 to 12 atoms): 134 to 853 s each on 8 vCPUs (AMD EPYC).", "rev-vdW-DF2 relaxation of whole layers from a shifted start, with no symmetry, in the DFT code, 3 runs (10 to 12 atoms): 65 to 143 s each on 8 vCPUs (AMD EPYC).", "RPBE relaxation of a clean slab (9 atoms): 7 s on 16 vCPUs (AMD EPYC).", "RPBE relaxation of whole layers, with the search for lower states, in the DFT code, 3 runs (10 to 12 atoms): 103 to 631 s each on 8 vCPUs (AMD EPYC).", "RPBE relaxation of whole layers from a shifted start, with no symmetry, in the DFT code, 3 runs (10 to 12 atoms): 70 to 162 s each on 8 vCPUs (AMD EPYC).", "r²SCAN+rVV10 single point of a clean slab, with the search for lower states, in the DFT code (9 atoms): 57 s on 16 vCPUs (AMD EPYC).", "r²SCAN+rVV10 states of a free atom in the DFT code (1 atoms): 752 s on 8 vCPUs (AMD EPYC).", "r²SCAN+rVV10 relaxation of a bulk metal in the DFT code (2 atoms): 23 s on 8 vCPUs (AMD EPYC).", "PBEsol single point of a clean slab, with the search for lower states, in the DFT code (9 atoms): 28 s on 16 vCPUs (AMD EPYC).", "PBEsol states of a free atom in the DFT code (1 atoms): 55 s on 8 vCPUs (AMD EPYC).", "PBEsol relaxation of a bulk metal in the DFT code (2 atoms): 13 s on 8 vCPUs (AMD EPYC).", "rev-vdW-DF2 single point of a clean slab, with the search for lower states, in the DFT code (9 atoms): 32 s on 16 vCPUs (AMD EPYC).", "rev-vdW-DF2 states of a free atom in the DFT code (1 atoms): 83 s on 8 vCPUs (AMD EPYC).", "rev-vdW-DF2 relaxation of a bulk metal in the DFT code (2 atoms): 14 s on 8 vCPUs (AMD EPYC).", "RPBE single point of a clean slab, with the search for lower states, in the DFT code (9 atoms): 29 s on 16 vCPUs (AMD EPYC).", "RPBE states of a free atom in the DFT code (1 atoms): 33 s on 8 vCPUs (AMD EPYC).", "RPBE relaxation of a bulk metal in the DFT code (2 atoms): 13 s on 8 vCPUs (AMD EPYC)."]}